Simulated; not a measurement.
{"formula": "BaTcF6", "space_group": "R-3", "property": "orbital make-up of the electronic states", "method": {"name": "r²SCAN, with Löwdin's projections of the states", "program": "our DFT code", "known_error": "In our tests on 61 crystals, our DFT code and VASP agreed within 0.05 eV on a centre and 1 point on a share nine times in ten, but another choice of orbitals often changes a share by 10 to 60% of itself, and typically moves a centre by 0.1 eV, or by 0.3 for an early metal's d and 0.7 for a metal's p."}, "notes": ["Our DFT code projects the states on free atoms' orbitals, made orthogonal by Löwdin's method, and our own script averages over energy, so counts and shares are approximate.", "A shell's centre is the mean energy of the middle 80% of its filled states, over all its element's atoms, and its marks are the means around their 10% and 90% points. Its count includes its share of the bonds, so a formally empty shell has one too.", "What a shell has below the lowest energy that is counted, as in the 2s bands of N, O and F, is left out, so its count can be short.", "Energies are from the valence-band top, and states are counted down to −12 eV, or −17 for Ba 5p. A shell may have gaps between its marks, so its centre is a mean and needn't be a level. Weight in a distant band can pull a mark far out, and the centre too.", "The shares of the highest filled and the lowest empty state are means over any states that are degenerate with them. Those within 0.3 eV can differ, since a flatter band nearby can outweigh that state.", "The rest of the states lies in shells that aren't named, such as most elements' outer s, or in no orbital, as between the atoms. Most metals' empty p shells aren't projected on, so their neighbours' counts and shares take in part of that weight.", "The empty d shell of Ba is projected on for the shares, and not for the counts.", "The d shell of Ba is wide enough to take in part of the neighbours' states, so its weight in the filled states can be too high.", "These states are calculated without spin–orbit coupling, which would split Ba 5p.", "The remaining notes are on the crystal's structure and ground state.", "r²SCAN can choose the wrong magnetic order, or give one to a crystal that really has none."], "caution": "The crystal's structure or ground state is in some doubt; see the notes after the results.", "values": {"filled_shells": {"Ba 5p": {"electrons_per_atom": 6.0, "centre_eV": -10.78, "lower_mark_eV": -10.9, "upper_mark_eV": -9.7}, "Tc 4d": {"electrons_per_atom": 4.5, "centre_eV": -3.24, "lower_mark_eV": -6.2, "upper_mark_eV": -0.1}, "F 2p": {"electrons_per_atom": 5.6, "centre_eV": -4.01, "lower_mark_eV": -5.8, "upper_mark_eV": -2.8}}, "shares_within_0.3_eV_of_the_valence_band_top_percent": {"Tc 4d": 65, "F 2p": 33, "Ba 5d": 1, "the rest": 1}, "shares_within_0.3_eV_of_the_conduction_band_bottom_percent": {"Tc 4d": 82, "F 2p": 16, "Ba 5d": 1, "the rest": 1}, "shares_of_the_highest_filled_state_percent": {"Tc 4d": 62, "F 2p": 36, "the rest": 2}, "shares_of_the_lowest_empty_state_percent": {"Tc 4d": 83, "F 2p": 14, "Ba 5d": 2, "the rest": 1}, "other_spins_edge_below_the_valence_band_top_eV": 2.53, "other_spins_edge_above_the_conduction_band_bottom_eV": 1.42, "top_and_bottom_have_opposite_spins": true}, "structure": {"cell": {"a": 7.385, "c": 7.293}, "sites": [["Ba", "3a", 0, 0, 0], ["Tc", "3b", 0, 0, 0.5], ["F", "18f", 0.0691, 0.2326, 0.6644]], "relaxed_in": "r²SCAN", "starting_structure": "a guess, made by putting other elements into another crystal's structure, and relaxing or resizing it with learned potentials"}, "ground_state": {"method": "r²SCAN", "program": "our DFT code", "energy_above_hull_meV_per_atom": 0, "magnetic_order": "ferromagnetic", "kind_of_order_is_decided_in_this_method": false}, "notes_on_the_results": {"notes": ["The highest energy at which Ba 5p holds most of the states is −10.65 eV, and the next band begins 4.15 eV above that.", "The remaining notes are on the crystal's structure and ground state.", "Learned potentials relaxed some other structures of this formula and put them higher, and DFT didn't calculate them, so one may still be lower.", "The magnetic order is undecided, since the lowest states are too close to rank with confidence.", "The gap depends on the order: in r²SCAN and on the same k-points, another state, with opposed spins and no net moment, has a gap that is 0.06 eV wider.", "Without a U, the gap in r²SCAN of a compound with moments on an open d shell can be several times too narrow."]}, "run_times": {"this_property": ["Our DFT code, r²SCAN single point with density of states, 2 runs (8 atoms, 5×5×5 k-mesh, 12×12×12 k-mesh for the density of states, spin-polarised): 13 to 17 s each on 16 vCPUs (AMD EPYC).", "Of these, the runs added for the analysis of the shells (methods run: r²SCAN) used 4.5 vCPU-minutes.", "Of these, the runs added for the analysis of the band edges (methods run: r²SCAN) used 3.5 vCPU-minutes.", "A calculation may also rest on runs that weren't added for it."]}}